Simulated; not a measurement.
{"film": "amorphous In–Ga oxide (In:Ga = 2:1)", "defect": "an oxygen vacancy", "series": "Oxygen vacancies in amorphous In–Ga oxide (In:Ga = 2:1), from site to site", "method": "Plane-wave PAW DFT in our DFT code, at the one k-point (¼, ¼, ¼) and at the film's own fixed lattice. r²SCAN found the structures, with the middle of a smooth cutoff at 330 eV in the searches and then at 540 eV. HSE06, DD-PBE0 and HISS are single points at those structures, at 510 eV. DD-PBE0 has 1/ε∞ = 0.259 of exact exchange, by the film's calculated ε∞, and HISS is a double range-separated hybrid. An even number of electrons was relaxed without spin, and then tested for a lower magnetic state in r²SCAN, but in the hybrids only at saddles with a narrow gap. \"HSE06, relaxed\" is no single point, but has each structure converged again in HSE06. At each charge DFT relaxed starting structures about the site, and for a full shell that stayed there a learned potential proposed more. The lowest form at the site was taken, which needn't be the lowest in the cell. Where hops were searched, it then settled, step by step, into any lower minimum that it reaches with its electrons kept, either over less than 0.2 eV or, if that minimum is no hop away, by a way no higher than its lowest hop. Values are for the settled form unless they say otherwise. A vacancy lies at that O site of the perfect film which is left over when all O are matched to those by the least movement, so it can move while trapped electrons stay on some of the same metals. An ionised one often settles at another site, and its main level then includes that move. Annealing, which wasn't done, would let an ionised one find lower sites and the glass close up further about it, and so raise its levels. A hop moves an O or H by over 1.5 Å to another site, or changes what an H is bonded to. It keeps any trapped electrons at every minimum and saddle on its way, and in r²SCAN has a barrier back of at least 0.15 eV. Its barrier is r²SCAN's highest saddle over the start, with no zero-point energy or correction for images. Where it has several, those within 0.1 eV of that one were tested too, and some lower ones, as where its prefactor is large. Its rate adds the waiting time over any of them that lengthens the wait by a quarter or more in some method. An untested one may still be the slowest. A rate is along that one way, and counts no time in any minimum but the start. A hop's end may fall further. A single hop may be undone, so these aren't the activation energies of diffusion. Climbing-image nudged elastic bands (NEBs) ran towards the likeliest neighbouring minima. A saddle was sought at each hump, and any that converged was relaxed down both sides, until saddles, or NEBs with no hump, joined the two ends, or a few rounds had run. The lowest hops found are given, with each sort of end in turn. Rates are from harmonic transition-state theory with quantum modes and no thermal expansion, times Skodje and Truhlar's tunnelling factor for a parabolic barrier. A prefactor is one saddle's rate divided by exp(−barrier/kT), so it includes the zero-point energy, which the barrier leaves out. Every method's rate has r²SCAN's prefactor, in which any other mode within 15 cm⁻¹ of zero counts as 15. The modes are the whole cell's, at the lower cutoff. Structures and charges are r²SCAN's. In, Ga and Zn count as bonded to O within 2.65, 2.35 and 2.5 Å, and to H within 2.45, 2.2 and 2.25. A bond to O is broken or made if it passes that by 0.15 Å on both sides. Coordinates are in Å from the O, the vacant site, the H or the middle of two H.", "film's_making": "The film is modelled by 8 cubic, periodic and stoichiometric cells of 180 atoms, with no surface and no hydrogen of their own. A learned potential cooled each from a melt, at 10 K/ps from 1,900 to 700 K, at no pressure. r²SCAN relaxed the cells to zero pressure, though a cube keeps a shear stress of about 1 GPa, and aged them: it put a vacancy (neutral, and +2) or a proton at each O, or a hydride beside each metal atom, relaxed, undid that and relaxed again, and kept any form that was over 0.04 eV lower with no O–O or metal–metal bond. A wider search can still find lower ones. A sputtered or ALD film isn't made so, and its structure may differ.", "known_errors": "At 34 sites r²SCAN's search was repeated with twice the effort and another seed. Of their 50 lowest barriers, 37 stayed within 0.05 eV. The rest moved by a median of 24%, and three several-fold, mostly as the defect began in another form. At the full cutoff and with opposite finite differences, 12 hops' r²SCAN prefactors moved by 0.08 of a decade (root mean square; 20%), but the harmonic approximation itself wasn't tested. Converged again in cells eight times as large, in r²SCAN at the lower cutoff, 61 barriers moved by 0.10 eV (root mean square; 12% of their mean), and most where the defect rearranges the film widely. Nine more had saddles whose filled level lay over r²SCAN's conduction edge or within 0.3 eV of it, and at least four of those ionised. Even with their electrons kept at the defect, the nine fell by 25% on average (17% in HSE06 at those structures), and two by over 75%. At the same structures, 31 r²SCAN barriers differed in VASP by 0.05 eV (root mean square; 6%). Against the RPA at the same structures, 36 barriers of defects with H were on average 12% lower in r²SCAN, and 7 to 8% in HSE06 and DD-PBE0, while HISS's scattered by 12%. For 24 of bare vacancies, the root mean square difference was 5% in HSE06 and DD-PBE0, 10% in r²SCAN and 14% in HISS. ", "lab_check": "We found no measured barrier or rate that is known to be this defect's, so these values are unchecked. Models of films' anneals and transistors' drift that were built on like calculations have missed their tests against measurements.", "cell": {"atoms": "In48 Ga24 O108", "side_Å": 13.28, "film's_density_g/cm³": 6.44}, "site": "cell 6, site 137 (In2Ga), an O that was chosen at random, apart from its cell's others", "charges": [{"charge": "+2", "start": {"vacant_O_site_in_the_perfect_film": {"its_metals_(and_how_many_O_each_has)": "Ga at 1.84 Å (4 O), In at 2.11 Å (5 O), In at 2.20 Å (6 O)", "Bader_charge_e": -1.32, "electron's_potential_energy_over_the_mean_at_O_eV": 0.14}}, "search": "13 relaxations at neighbouring places, 29 NEBs and 29 saddles", "hops": [{"hop": "the vacancy moves", "saddles_on_the_way": 3, "at_the_highest": "a rearrangement on the way", "film's_change": {"furthest_move": "O by 1.55 Å", "move_over_0.5_Å": "9 O, 3 Ga and 5 In", "bonds_broken": "8 In–O and 3 Ga–O", "bonds_made": "8 In–O and 3 Ga–O"}, "saddle": {"its_unstable_mode_moves_most": "O", "moving_O's_metals": "Ga at 1.82 Å (4 O), In at 2.05 Å (5 O)", "atoms_within_3.5_Å_of_the_moving_O_xyz": "O 0.00 0.00 0.00; Ga 0.29 1.26 1.28; In 0.49 -0.48 -1.93; Ga 0.41 -2.44 0.63; O -0.91 0.64 2.53; O 0.44 -2.52 -1.24; O 2.09 0.81 -1.85; O 2.10 1.18 1.65; O -1.17 -2.27 1.60; O 1.80 -2.03 1.79; O -1.60 -0.77 -2.72; Ga -1.58 -1.02 2.85; In 3.15 1.44 -0.17", "imaginary_wavenumber_cm⁻¹": 102}, "end": {"metals_about_the_emptied_site": "InGa2"}, "end_over_the_start_eV": {"r²SCAN": 0.21, "HSE06": 0.16, "DD-PBE0": 0.17, "HISS": 0.16, "HSE06, relaxed": 0.17}, "barrier_eV": {"r²SCAN": 1.06, "HSE06": 1.12, "DD-PBE0": 1.13, "HISS": 1.25, "HSE06, relaxed": 1.11}, "barrier's_range_across_methods": {"eV": 0.19, "percent_of_their_mean": 17}, "zero-point_change_eV": -0.04, "rates": {"100 °C": {"prefactor_THz": 38.0, "log10_of_the_rate_per_second": {"r²SCAN": -0.8, "HSE06": -1.5, "DD-PBE0": -1.7, "HISS": -3.3, "HSE06, relaxed": -1.5}, "range_in_decades": 2.6}, "250 °C": {"prefactor_THz": 33.0, "log10_of_the_rate_per_second": {"r²SCAN": 3.3, "HSE06": 2.8, "DD-PBE0": 2.6, "HISS": 1.5, "HSE06, relaxed": 2.8}, "range_in_decades": 1.8}, "400 °C": {"prefactor_THz": 31.0, "log10_of_the_rate_per_second": {"r²SCAN": 5.6, "HSE06": 5.1, "DD-PBE0": 5.0, "HISS": 4.1, "HSE06, relaxed": 5.2}, "range_in_decades": 1.4}}}, {"hop": "the vacancy moves", "saddles_on_the_way": 3, "film's_change": {"furthest_move": "O by 1.67 Å", "move_over_0.5_Å": "7 O, 3 In and 1 Ga", "bonds_broken": "8 In–O and 3 Ga–O", "bonds_made": "8 In–O and 3 Ga–O"}, "saddle": {"its_unstable_mode_moves_most": "O", "moving_O's_metals": "In at 2.10 Å (6 O), In at 2.18 Å (6 O), In at 2.23 Å (6 O)", "atoms_within_3.5_Å_of_the_moving_O_xyz": "O 0.00 0.00 0.00; In -0.22 1.03 -1.81; In 1.66 1.20 0.75; In -1.75 -1.23 0.64; Ga 0.84 -2.09 -1.20; O 1.15 -0.64 -2.33; Ga -1.59 1.95 1.03; O -0.49 -2.74 -0.10; O -2.71 0.59 0.61; O 1.54 2.17 -1.33; O 2.04 -0.24 2.17; O 0.12 2.52 1.60; O -0.71 -1.53 2.57; O -1.48 2.71 -0.73; Ga 1.09 -1.70 2.63; O -2.21 0.80 -2.57", "imaginary_wavenumber_cm⁻¹": 102}, "end": {"metals_about_the_emptied_site": "In3"}, "end_over_the_start_eV": {"r²SCAN": 1.16, "HSE06": 1.09, "DD-PBE0": 1.1, "HISS": 1.12, "HSE06, relaxed": 1.1}, "barrier_eV": {"r²SCAN": 1.33, "HSE06": 1.3, "DD-PBE0": 1.31, "HISS": 1.35, "HSE06, relaxed": 1.31}, "barrier's_range_across_methods": {"eV": 0.05, "percent_of_their_mean": 4}, "zero-point_change_eV": 0.01, "rates": {"100 °C": {"prefactor_THz": 1.5, "log10_of_the_rate_per_second": {"r²SCAN": -5.8, "HSE06": -5.3, "DD-PBE0": -5.5, "HISS": -6.0, "HSE06, relaxed": -5.5}, "range_in_decades": 0.7}, "250 °C": {"prefactor_THz": 1.7, "log10_of_the_rate_per_second": {"r²SCAN": -0.6, "HSE06": -0.2, "DD-PBE0": -0.4, "HISS": -0.8, "HSE06, relaxed": -0.3}, "range_in_decades": 0.5}, "400 °C": {"prefactor_THz": 1.8, "log10_of_the_rate_per_second": {"r²SCAN": 2.3, "HSE06": 2.6, "DD-PBE0": 2.5, "HISS": 2.2, "HSE06, relaxed": 2.5}, "range_in_decades": 0.4}}}, {"hop": "the vacancy moves", "saddles_on_the_way": 1, "film's_change": {"furthest_move": "O by 2.85 Å", "move_over_0.5_Å": "7 O and 3 In", "bonds_broken": "6 In–O and 1 Ga–O", "bonds_made": "4 In–O and 2 Ga–O"}, "saddle": {"its_unstable_mode_moves_most": "O", "moving_O's_metals": "In at 2.03 Å (5 O), In at 2.03 Å (6 O)", "atoms_within_3.5_Å_of_the_moving_O_xyz": "O 0.00 0.00 0.00; In -0.24 1.41 1.43; In 1.59 -0.26 -1.23; O -2.15 1.47 0.40; In -1.29 1.63 -1.86; Ga 0.94 -1.69 2.10; O -2.22 -0.17 -1.81; O 0.43 -1.78 -2.23; O 0.40 -0.01 2.87; O 2.93 -0.04 0.27; O 0.84 1.48 -2.42; O 0.76 -3.08 0.83; In -3.30 -0.37 0.05; In -1.60 -2.18 -2.06; O 1.64 2.44 1.81", "imaginary_wavenumber_cm⁻¹": 173}, "end": {"metals_about_the_emptied_site": "InGa2"}, "end_over_the_start_eV": {"r²SCAN": 0.05, "HSE06": 0.07, "DD-PBE0": 0.08, "HISS": 0.13, "HSE06, relaxed": 0.07}, "barrier_eV": {"r²SCAN": 1.36, "HSE06": 1.38, "DD-PBE0": 1.39, "HISS": 1.43, "HSE06, relaxed": 1.38}, "barrier's_range_across_methods": {"eV": 0.07, "percent_of_their_mean": 5}, "zero-point_change_eV": -0.01, "rates": {"100 °C": {"prefactor_THz": 6.1, "log10_of_the_rate_per_second": {"r²SCAN": -5.6, "HSE06": -5.8, "DD-PBE0": -5.9, "HISS": -6.6, "HSE06, relaxed": -5.9}, "range_in_decades": 1.0}, "250 °C": {"prefactor_THz": 6.3, "log10_of_the_rate_per_second": {"r²SCAN": -0.3, "HSE06": -0.5, "DD-PBE0": -0.6, "HISS": -1.0, "HSE06, relaxed": -0.5}, "range_in_decades": 0.7}, "400 °C": {"prefactor_THz": 6.3, "log10_of_the_rate_per_second": {"r²SCAN": 2.6, "HSE06": 2.5, "DD-PBE0": 2.4, "HISS": 2.1, "HSE06, relaxed": 2.4}, "range_in_decades": 0.5}}}]}, {"charge": "0", "start": {"vacant_O_site_in_the_perfect_film": {"its_metals_(and_how_many_O_each_has)": "Ga at 1.84 Å (4 O), In at 2.11 Å (5 O), In at 2.20 Å (6 O)", "Bader_charge_e": -1.32, "electron's_potential_energy_over_the_mean_at_O_eV": 0.14}, "trapped_electrons": {"of_the_highest_filled_level": "Ga with 3 O has 21% (and gains 0.59 e), In with 5 O has 19% (and gains 0.57 e)", "closest_of_those_metals": "Ga–In at 2.79 Å, against 3.45 in the perfect film"}}, "search": "14 relaxations at neighbouring places, 16 NEBs and 13 saddles", "ionising": "It can give electrons to the conduction band. In r²SCAN the lowest such way found has its top 0.60 eV over the start. That is only an upper bound, and has no rate, since the band lies well over its true edge at this k-point. That way is lower than any hop that was found at this charge, so in r²SCAN it would probably ionise first.", "hops": [{"hop": "the vacancy moves", "saddles_on_the_way": 1, "film's_change": {"furthest_move": "O by 2.95 Å", "move_over_0.5_Å": "1 O and 1 In", "bonds_broken": "3 In–O", "bonds_made": "1 In–O and 1 Ga–O"}, "saddle": {"its_unstable_mode_moves_most": "O", "moving_O's_metals": "In at 2.05 Å (5 O), In at 2.15 Å (6 O), In at 2.49 Å (6 O)", "atoms_within_3.5_Å_of_the_moving_O_xyz": "O 0.00 0.00 0.00; In 1.46 1.27 -0.68; In -1.59 -0.20 -1.42; Ga 0.59 -0.53 2.25; In 1.04 -2.21 -0.47; O 2.59 -0.74 -0.42; O 0.63 -2.21 1.54; O -1.12 -2.33 -1.25; In 0.20 2.51 1.85; O -2.35 1.79 -1.00; O 0.26 3.11 -0.28; O -3.08 -0.66 0.12; O 2.53 1.85 0.99; O -0.41 0.06 -3.36", "imaginary_wavenumber_cm⁻¹": 169}, "end": {"trapped_electrons": {"of_the_highest_filled_level": "In with 5 O has 17% (and gains 0.58 e), In with 4 O has 10% (and gains 0.34 e), In with 5 O has 10% (and gains 0.30 e)", "closest_of_those_metals": "In–In at 2.91 Å, against 3.27 in the perfect film"}, "metals_about_the_emptied_site": "In3"}, "end_over_the_start_eV": {"r²SCAN": -0.74, "HSE06": -0.73, "DD-PBE0": -0.73, "HISS": -0.66, "HSE06, relaxed": -0.73}, "barrier_eV": {"r²SCAN": 1.38, "HSE06": 1.63, "DD-PBE0": 1.73, "HISS": 2.17, "HSE06, relaxed": 1.62}, "barrier's_range_across_methods": {"eV": 0.79, "percent_of_their_mean": 46}, "zero-point_change_eV": -0.07, "rates": {"100 °C": {"prefactor_THz": 170.0, "log10_of_the_rate_per_second": {"DD-PBE0": -9.1}}, "250 °C": {"prefactor_THz": 130.0, "log10_of_the_rate_per_second": {"DD-PBE0": -2.5}}, "400 °C": {"prefactor_THz": 120.0, "log10_of_the_rate_per_second": {"DD-PBE0": 1.1}}}, "notes": ["At the saddle, in r²SCAN, HSE06, HISS and relaxed HSE06, the highest filled level lies over the conduction edge or within 0.3 eV of it, so in a larger cell the band may take its electrons."]}]}], "note_on_the_runs": "A run of rough relaxations has up to four, with the time of all and the steps of the longest.", "run_times": ["rough r²SCAN relaxations of a search, in our DFT code, 8 runs (179 atoms): 136 to 543 s each on 8 vCPUs (AMD EPYC).", "rough r²SCAN bands, with their saddles and descents, in our DFT code, 45 runs (179 atoms): 157 to 2,403 s each on 8 vCPUs (AMD EPYC, Intel Xeon).", "r²SCAN saddle search and single point, in our DFT code, 5 runs (179 atoms): 258 to 891 s each on 8 vCPUs (AMD EPYC).", "single points in HSE06, DD-PBE0, HISS, with the search for lower states, in our DFT code, 8 runs (179 atoms): 38 to 127 s each on one H200.", "HSE06 saddle search and single point, in our DFT code, 4 runs (179 atoms): 28 to 33 s each on one H200.", "r²SCAN relaxation and single point, in our DFT code, 4 runs (179 atoms): 155 to 311 s each on 8 vCPUs (AMD EPYC).", "HSE06 relaxation and single point, in our DFT code, 4 runs (179 atoms): 20 to 24 s each on one H200.", "the whole cell's rough r²SCAN force constants, by finite differences, in our DFT code, 6 runs (179 atoms): 177 to 196 s each on one H200."]}